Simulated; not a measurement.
{"material": "P4/nmm SrHCl(001) on P-4m2 Si₃Ge(210) [diamond structure (310)]", "family": "junctions of semiconductors and insulators", "design": {"substrate": "Si3Ge", "film": "SrHCl", "fit": 1}, "method": "One abrupt interface between two stoichiometric slabs in vacuum, at 0 K, with the film strained to the substrate. Indices are on the axes of each space group's standard setting. Each crystal was relaxed beforehand in r²SCAN+rVV10 in VASP. The learned potential PET-MAD ranked its faces and endings, and with D3 chose the arrangement, and but for magnetic metals and some other magnets set the film's thinning and inner displacements and each slab's far face, which DFT holds as they are. r²SCAN+rVV10 in our DFT code (PAW, 480 eV, dipole correction) relaxed up to 6 Å on each side of the interface, and the same atoms of each slab alone, for up to three pairs of endings. The values are those of the pair with the highest work of separation less the cost of its two cuts, which is the potential's less what the bare slabs gain in DFT. Band edges are those of the unstrained bulk crystals in HSE06, plus any spin–orbit shift from r²SCAN in VASP, lined up by the atoms' potentials in each slab's middle, and followed to the interface along any field there.", "check_against_measurements": {"summary": "The valence offsets were compared with published measurements on 103 pairs, whatever face was measured, and the conduction offsets on 40, many of them derived from measured gaps. They were 0.91 and 0.93 eV off (root mean square). Half of the valence offsets were within 0.38 eV, but 19 missed by over 1 eV, and the worst by 3.9 eV. Sorted afterwards, those with a face that is said to be made neutral by a partly filled plane, or with a warning of a field, did no better than predicting no change, and those with a gap of over 6 eV were about 1.2 eV off. The work and the dipole are unchecked. About a fifth of the library was added after this comparison: most of its magnets, ordered alloys and semimetals, every crystal of over 24 atoms, and those with Pr, Nd or a noble gas.", "properties": {"valence offset": {"bar": "missed, with a mean error in a change of 0.92 eV, against a bar of 0.35 and 1.76 for predicting no change", "least_change_taken_as_resolved": "0.95 eV"}, "conduction offset": {"bar": "missed, with a mean error in a change of 0.70 eV, against a bar of 0.35 and 1.42 for predicting no change", "least_change_taken_as_resolved": "0.95 eV"}}}, "warnings": ["Under this face, Si₃Ge's ordered cell has planes with unlike shares of Si and Ge, where a random alloy's are alike. So its bare levels and the values belong to this ordering and ending, and needn't be the alloy's.", "Si₃Ge is a small ordered cell, which stands for a crystal whose mixed atoms are usually disordered. Its gap and band edges may differ from a random one's by a few tenths of an eV.", "Nothing tests how far the two crystals would react in time, or whether this interface could be grown. Other faces, endings or oxygen contents can give very different values."], "caution": "Some of these results are doubtful; see the notes after them.", "substrate": {"formula": "Si3Ge", "space_group": "P-4m2", "lattice_lengths_A": [3.868, 3.868, 5.496], "face": "(210)", "cells_in_the_ending": 1, "outer_planes_before_relaxing": "Si, SiGe at 0.9 Å, Si₂ at 1.7 Å, SiGe at 2.6 Å (the cut goes through a plane of Si₂, and leaves it partly filled, with Si)", "on_the_relaxed_bare_face": "each element's outermost atom lies at a depth of 0.0 Å for Ge and 0.2 Å for Si", "hse06_gap_eV": 0.82, "r2scan_rvv10_gap_without_spin_orbit_coupling_eV": 0.47, "spin_orbit_coupling_included": true, "bare_ionisation_energy_eV": 5.08, "bare_electron_affinity_eV": 4.26}, "film": {"formula": "SrHCl", "space_group": "P4/nmm", "lattice_lengths_A": [4.085, 4.085, 6.942], "face": "(001)", "cells_in_the_ending": 1, "outer_planes_before_relaxing": "Cl, Sr at 1.0 Å, H₂ at 2.4 Å", "on_the_relaxed_bare_face": "each element's outermost atom lies at a depth of 0.0 Å for Cl, 1.2 Å for Sr and 2.6 Å for H", "note": "The lattice lengths are the unstrained crystal's, and the bare levels the strained film's.", "hse06_gap_eV": 5.04, "r2scan_rvv10_gap_without_spin_orbit_coupling_eV": 4.34, "spin_orbit_coupling_included": true, "bare_ionisation_energy_eV": 7.01, "bare_electron_affinity_eV": 1.97}, "fit": "6 cells of SrHCl(001) on 2 of Si₃Ge(210), with [110] along [001], in 95.1 Å² and 224 atoms; the film is strained by −0.2% and −4.9% in the plane and +3.2% along its normal", "values": {"valence_offset_eV": -2.21, "conduction_offset_eV": 2.01, "work_of_separation_J_per_m2": 0.18, "shortest_distance_across_A": 2.91, "interface_dipole_eV": -0.28, "alignment": "straddling (type I), with the lower conduction edge in Si₃Ge and the higher valence edge in Si₃Ge"}, "standard_errors": {}, "definitions": {"valence_offset_eV": "The film's valence edge less the substrate's.", "conduction_offset_eV": "The film's conduction edge less the substrate's.", "work_of_separation_J_per_m2": "The energy to part the interface into two relaxed slabs, with the film still strained.", "shortest_distance_across_A": "The shortest distance between an atom of the substrate and one of the film.", "interface_dipole_eV": "How far joining raises the film's levels against the substrate's, from where a common vacuum level puts them."}, "search": ["the learned potential PET-MAD, with D3's dispersion, relaxed 32 placings, and has a work of separation of 0.19 J/m² for this one", "Si₃Ge ends, before relaxing and in one cell of its face, in Si, SiGe at 0.9 Å, Si₂ at 1.7 Å, SiGe at 2.6 Å (the cut goes through a plane of Si₂, and leaves it partly filled, with Si)", "SrHCl ends, before relaxing and in one cell of its face, in Cl, Sr at 1.0 Å, H₂ at 2.4 Å", "Si₃Ge's indices are on its ordered cell's axes, and its (210) is the (310) face of its parent diamond structure", "the far face of Si₃Ge, away from the interface, is capped with hydrogen, which the count of atoms includes"], "other_endings": [], "bonding": "shortest distance across 2.91 Å (Cl–Si, the film's atom first); contacts within 1.17 times their covalent radii and 0.7 Å of both atoms' shortest: none", "structure": {"cell_A": [[5.496, 0.0, 0.0], [0.0, 17.299, 0.0], [0.0, 0.0, 60.48]], "symbols": "Si Ge Si Si Si Ge Si Si Si Ge Si Si Si Ge Si Si Si Ge Si Si Si Ge Si Si Si Ge Si Si Si Ge Si Si Si Ge Si Si Si Ge Si Si Si Ge Si Si Si Ge Si Si Si Ge Si Si H H H H H H Si Ge Si Si Si Ge Si Si Si Ge Si Si Si Ge Si Si Si Ge Si Si Si Ge Si Si Si Ge Si Si Si Ge Si Si Si Ge Si Si Si Ge Si Si Si Ge Si Si Si Ge Si Si Si Ge Si Si H H H H H H Cl Sr H H Sr Cl Cl Sr H H Sr Cl Cl Sr H H Sr Cl Cl Sr H H Sr Cl Cl Sr H H Sr Cl Cl Sr H H Sr Cl Cl Sr H H Sr Cl Cl Sr H H Sr Cl Cl Sr H H Sr Cl Cl Sr H H Sr Cl Cl Sr H H Sr Cl Cl Sr H H Sr Cl Cl Sr H H Sr Cl Cl Sr H H Sr Cl Cl Sr H H Sr Cl Cl Sr H H Sr Cl Cl Sr H H Sr Cl Cl Sr H H Sr Cl", "substrate_atoms": 116, "positions_from_the_learned_potential_A": [[2.99, 4.6, 8.74], [0.11, 1.83, 9.59], [1.39, 6.06, 9.63], [2.69, 7.75, 10.56], [4.09, 3.45, 10.46], [5.5, 5.16, 11.34], [1.4, 0.88, 11.35], [2.75, 2.6, 12.2], [4.1, 6.9, 12.23], [5.49, 0.0, 13.07], [1.41, 4.33, 13.08], [2.75, 6.05, 13.95], [4.08, 1.73, 13.94], [0.0, 3.46, 14.81], [1.4, 7.78, 14.81], [2.75, 0.86, 15.67], [4.09, 5.19, 15.67], [0.0, 6.92, 16.54], [1.4, 2.59, 16.54], [2.75, 4.32, 17.4], [4.09, 0.0, 17.4], [0.0, 1.73, 18.27], [1.4, 6.05, 18.27], [2.75, 7.78, 19.13], [4.09, 3.46, 19.13], [0.0, 5.19, 20.0], [1.4, 0.86, 20.0], [2.75, 2.59, 20.86], [4.09, 6.92, 20.86], [0.0, 0.0, 21.73], [1.4, 4.32, 21.73], [2.75, 6.05, 22.59], [4.09, 1.73, 22.59], [0.0, 3.46, 23.46], [1.4, 7.78, 23.46], [2.75, 0.86, 24.32], [4.09, 5.19, 24.32], [0.0, 6.92, 25.19], [1.4, 2.59, 25.19], [2.7, 4.35, 26.01], [4.11, 0.0, 26.05], [0.01, 1.74, 26.93], [1.4, 6.07, 26.95], [2.84, 7.74, 27.79], [4.05, 3.53, 27.73], [5.36, 5.34, 28.68], [1.54, 0.77, 28.57], [2.7, 2.62, 29.45], [3.79, 6.84, 29.78], [5.32, 17.27, 29.98], [0.81, 3.75, 30.18], [4.71, 2.14, 30.51], [4.03, 5.46, 8.1], [2.48, 3.71, 7.67], [4.93, 0.76, 8.75], [1.05, 2.55, 8.64], [0.54, 6.64, 8.55], [3.54, 8.23, 9.44], [2.99, 13.25, 8.74], [0.11, 10.48, 9.59], [1.39, 14.71, 9.63], [2.69, 16.4, 10.56], [4.09, 12.1, 10.46], [5.5, 13.81, 11.34], [1.4, 9.53, 11.35], [2.75, 11.25, 12.2], [4.1, 15.55, 12.23], [5.49, 8.65, 13.07], [1.41, 12.98, 13.08], [2.75, 14.7, 13.95], [4.08, 10.38, 13.94], [0.0, 12.11, 14.81], [1.4, 16.43, 14.81], [2.75, 9.51, 15.67], [4.09, 13.84, 15.67], [0.0, 15.57, 16.54], [1.4, 11.24, 16.54], [2.75, 12.97, 17.4], [4.09, 8.65, 17.4], [0.0, 10.38, 18.27], [1.4, 14.7, 18.27], [2.75, 16.43, 19.13], [4.09, 12.11, 19.13], [0.0, 13.84, 20.0], [1.4, 9.51, 20.0], [2.75, 11.24, 20.86], [4.09, 15.57, 20.86], [0.0, 8.65, 21.73], [1.4, 12.97, 21.73], [2.75, 14.7, 22.59], [4.09, 10.38, 22.59], [0.0, 12.11, 23.46], [1.4, 16.43, 23.46], [2.75, 9.51, 24.32], [4.09, 13.84, 24.32], [0.0, 15.57, 25.19], [1.4, 11.24, 25.19], [2.71, 12.99, 26.02], [4.12, 8.67, 26.06], [0.01, 10.41, 26.96], [1.37, 14.68, 26.98], [2.86, 16.33, 27.79], [4.02, 12.17, 27.78], [5.42, 13.86, 28.77], [1.53, 9.49, 28.64], [2.63, 11.36, 29.55], [3.83, 15.42, 29.77], [5.22, 8.76, 30.0], [0.93, 12.66, 30.66], [4.7, 10.94, 30.58], [4.03, 14.11, 8.1], [2.48, 12.36, 7.67], [4.93, 9.41, 8.75], [1.05, 11.2, 8.64], [0.54, 15.29, 8.55], [3.54, 16.88, 9.44], [1.28, 7.67, 52.81], [1.28, 4.78, 51.64], [5.4, 6.22, 50.2], [2.65, 6.22, 50.2], [1.27, 7.66, 48.76], [1.28, 4.78, 47.66], [1.28, 7.66, 45.57], [1.27, 4.78, 44.48], [5.4, 6.22, 43.03], [2.65, 6.22, 43.03], [1.28, 7.66, 41.58], [1.28, 4.78, 40.5], [1.28, 7.66, 38.4], [1.28, 4.78, 37.33], [5.4, 6.21, 35.93], [2.65, 6.21, 35.93], [1.29, 7.65, 34.48], [1.29, 4.81, 33.38], [1.28, 13.44, 52.81], [1.28, 10.55, 51.64], [5.4, 11.99, 50.2], [2.65, 11.99, 50.2], [1.27, 13.43, 48.76], [1.28, 10.55, 47.66], [1.28, 13.43, 45.57], [1.27, 10.55, 44.48], [5.4, 11.99, 43.03], [2.65, 11.99, 43.03], [1.28, 13.43, 41.58], [1.28, 10.55, 40.5], [1.28, 13.43, 38.4], [1.28, 10.57, 37.26], [5.41, 11.99, 35.82], [2.65, 11.99, 35.83], [1.26, 13.41, 34.23], [1.33, 10.4, 33.39], [4.03, 10.55, 52.81], [4.03, 7.67, 51.64], [2.65, 9.11, 50.2], [5.4, 9.1, 50.2], [4.02, 10.55, 48.76], [4.02, 7.66, 47.66], [4.02, 10.55, 45.57], [4.02, 7.66, 44.48], [2.65, 9.1, 43.03], [5.4, 9.1, 43.03], [4.02, 10.55, 41.58], [4.02, 7.66, 40.5], [4.02, 10.55, 38.4], [4.03, 7.68, 37.31], [2.67, 9.1, 35.91], [5.4, 9.11, 35.9], [4.05, 10.53, 34.4], [4.04, 7.61, 33.41], [1.28, 1.9, 52.81], [1.28, 16.32, 51.64], [5.4, 0.46, 50.2], [2.65, 0.46, 50.2], [1.27, 1.9, 48.76], [1.28, 16.31, 47.66], [1.28, 1.9, 45.57], [1.27, 16.31, 44.48], [5.4, 0.46, 43.03], [2.65, 0.45, 43.03], [1.28, 1.9, 41.58], [1.28, 16.31, 40.5], [1.28, 1.9, 38.4], [1.27, 16.28, 37.25], [5.38, 0.43, 35.86], [2.63, 0.44, 35.86], [1.25, 1.91, 34.47], [1.25, 16.41, 33.23], [4.03, 16.32, 52.81], [4.03, 13.43, 51.64], [2.65, 14.87, 50.2], [5.4, 14.87, 50.2], [4.02, 16.31, 48.76], [4.02, 13.43, 47.66], [4.02, 16.31, 45.57], [4.02, 13.43, 44.48], [2.65, 14.87, 43.03], [5.4, 14.87, 43.03], [4.02, 16.31, 41.58], [4.02, 13.43, 40.5], [4.02, 16.31, 38.4], [4.02, 13.43, 37.21], [2.63, 14.87, 35.8], [5.39, 14.87, 35.8], [4.0, 16.29, 34.33], [3.99, 13.44, 33.32], [4.03, 4.79, 52.81], [4.03, 1.9, 51.64], [2.65, 3.34, 50.2], [5.4, 3.34, 50.2], [4.02, 4.78, 48.76], [4.02, 1.9, 47.66], [4.02, 4.78, 45.57], [4.02, 1.9, 44.48], [2.65, 3.34, 43.03], [5.4, 3.34, 43.03], [4.02, 4.78, 41.58], [4.02, 1.9, 40.5], [4.02, 4.78, 38.4], [4.01, 1.87, 37.29], [2.64, 3.34, 35.91], [5.39, 3.34, 35.91], [4.03, 4.8, 34.49], [3.97, 1.95, 33.47]], "relaxed_positions_A": [[2.99, 4.6, 8.74], [0.11, 1.83, 9.59], [1.39, 6.06, 9.63], [2.69, 7.75, 10.56], [4.09, 3.45, 10.46], [5.5, 5.16, 11.34], [1.4, 0.88, 11.35], [2.75, 2.6, 12.2], [4.1, 6.9, 12.23], [5.49, 0.0, 13.07], [1.41, 4.33, 13.08], [2.75, 6.05, 13.95], [4.08, 1.73, 13.94], [0.0, 3.46, 14.81], [1.4, 7.78, 14.81], [2.75, 0.86, 15.67], [4.09, 5.19, 15.67], [0.0, 6.92, 16.54], [1.4, 2.59, 16.54], [2.75, 4.32, 17.4], [4.09, 0.0, 17.4], [0.0, 1.73, 18.27], [1.4, 6.05, 18.27], [2.75, 7.78, 19.13], [4.09, 3.46, 19.13], [0.0, 5.19, 20.0], [1.4, 0.86, 20.0], [2.75, 2.59, 20.86], [4.09, 6.92, 20.86], [0.0, 0.0, 21.73], [1.4, 4.32, 21.73], [2.75, 6.05, 22.59], [4.09, 1.73, 22.59], [0.0, 3.46, 23.46], [1.4, 7.78, 23.46], [2.75, 0.86, 24.32], [4.09, 5.19, 24.32], [0.0, 6.92, 25.19], [1.4, 2.59, 25.19], [2.72, 4.34, 26.02], [4.12, 0.01, 26.05], [0.0, 1.76, 26.94], [1.41, 6.07, 26.95], [2.85, 7.75, 27.76], [4.07, 3.54, 27.77], [5.38, 5.37, 28.68], [1.54, 0.81, 28.58], [2.71, 2.65, 29.5], [3.84, 6.89, 29.75], [5.34, 17.34, 30.03], [0.77, 3.73, 30.15], [4.69, 2.19, 30.61], [4.03, 5.46, 8.1], [2.48, 3.71, 7.67], [4.93, 0.76, 8.75], [1.05, 2.55, 8.64], [0.54, 6.64, 8.55], [3.54, 8.23, 9.44], [2.99, 13.25, 8.74], [0.11, 10.48, 9.59], [1.39, 14.71, 9.63], [2.69, 16.4, 10.56], [4.09, 12.1, 10.46], [5.5, 13.81, 11.34], [1.4, 9.53, 11.35], [2.75, 11.25, 12.2], [4.1, 15.55, 12.23], [5.49, 8.65, 13.07], [1.41, 12.98, 13.08], [2.75, 14.7, 13.95], [4.08, 10.38, 13.94], [0.0, 12.11, 14.81], [1.4, 16.43, 14.81], [2.75, 9.51, 15.67], [4.09, 13.84, 15.67], [0.0, 15.57, 16.54], [1.4, 11.24, 16.54], [2.75, 12.97, 17.4], [4.09, 8.65, 17.4], [0.0, 10.38, 18.27], [1.4, 14.7, 18.27], [2.75, 16.43, 19.13], [4.09, 12.11, 19.13], [0.0, 13.84, 20.0], [1.4, 9.51, 20.0], [2.75, 11.24, 20.86], [4.09, 15.57, 20.86], [0.0, 8.65, 21.73], [1.4, 12.97, 21.73], [2.75, 14.7, 22.59], [4.09, 10.38, 22.59], [0.0, 12.11, 23.46], [1.4, 16.43, 23.46], [2.75, 9.51, 24.32], [4.09, 13.84, 24.32], [0.0, 15.57, 25.19], [1.4, 11.24, 25.19], [2.7, 12.99, 26.03], [4.13, 8.67, 26.04], [-0.02, 10.44, 26.97], [1.39, 14.71, 26.97], [2.86, 16.37, 27.79], [4.04, 12.24, 27.79], [5.41, 13.97, 28.74], [1.59, 9.5, 28.6], [2.56, 11.43, 29.54], [3.85, 15.49, 29.78], [5.23, 8.82, 29.86], [0.89, 12.73, 30.59], [4.71, 11.1, 30.34], [4.03, 14.11, 8.1], [2.48, 12.36, 7.67], [4.93, 9.41, 8.75], [1.05, 11.2, 8.64], [0.54, 15.29, 8.55], [3.54, 16.88, 9.44], [1.22, 7.65, 52.78], [1.22, 4.76, 51.6], [5.34, 6.2, 50.17], [2.59, 6.2, 50.17], [1.22, 7.64, 48.73], [1.22, 4.76, 47.62], [1.22, 7.64, 45.53], [1.22, 4.76, 44.45], [5.34, 6.2, 43.0], [2.59, 6.2, 43.0], [1.22, 7.64, 41.55], [1.22, 4.76, 40.46], [1.22, 7.64, 38.37], [1.22, 4.76, 37.32], [5.35, 6.19, 35.9], [2.6, 6.19, 35.9], [1.24, 7.64, 34.48], [1.23, 4.79, 33.3], [1.22, 13.41, 52.78], [1.22, 10.53, 51.6], [5.34, 11.97, 50.17], [2.59, 11.96, 50.17], [1.22, 13.41, 48.73], [1.22, 10.52, 47.62], [1.22, 13.4, 45.53], [1.22, 10.52, 44.45], [5.34, 11.96, 43.0], [2.59, 11.96, 43.0], [1.22, 13.4, 41.55], [1.22, 10.52, 40.46], [1.22, 13.4, 38.37], [1.22, 10.54, 37.29], [5.36, 11.96, 35.83], [2.58, 11.96, 35.83], [1.2, 13.39, 34.29], [1.24, 10.39, 33.3], [3.97, 10.53, 52.78], [3.97, 7.64, 51.6], [2.59, 9.08, 50.17], [5.34, 9.08, 50.17], [3.96, 10.52, 48.73], [3.97, 7.64, 47.62], [3.97, 10.52, 45.53], [3.97, 7.64, 44.45], [2.59, 9.08, 43.0], [5.34, 9.08, 43.0], [3.97, 10.52, 41.55], [3.97, 7.64, 40.46], [3.97, 10.52, 38.37], [3.97, 7.65, 37.32], [2.61, 9.08, 35.9], [5.35, 9.08, 35.89], [3.98, 10.51, 34.44], [3.99, 7.64, 33.37], [1.22, 1.88, 52.78], [1.22, 16.29, 51.6], [5.34, 0.43, 50.17], [2.59, 0.43, 50.17], [1.22, 1.87, 48.73], [1.22, 16.29, 47.62], [1.22, 1.87, 45.53], [1.22, 16.29, 44.45], [5.34, 0.43, 43.0], [2.59, 0.43, 43.0], [1.22, 1.87, 41.55], [1.22, 16.29, 40.46], [1.22, 1.87, 38.37], [1.21, 16.27, 37.27], [5.32, 0.42, 35.85], [2.58, 0.42, 35.85], [1.19, 1.88, 34.46], [1.19, 16.36, 33.22], [3.97, 16.29, 52.78], [3.97, 13.41, 51.6], [2.59, 14.85, 50.17], [5.34, 14.85, 50.17], [3.96, 16.29, 48.73], [3.97, 13.41, 47.62], [3.97, 16.29, 45.53], [3.97, 13.41, 44.45], [2.59, 14.85, 43.0], [5.34, 14.85, 43.0], [3.97, 16.29, 41.55], [3.97, 13.41, 40.46], [3.97, 16.29, 38.37], [3.96, 13.41, 37.24], [2.57, 14.84, 35.81], [5.34, 14.85, 35.81], [3.94, 16.26, 34.37], [3.93, 13.38, 33.3], [3.97, 4.76, 52.78], [3.97, 1.88, 51.6], [2.59, 3.32, 50.17], [5.34, 3.31, 50.17], [3.96, 4.76, 48.73], [3.97, 1.87, 47.62], [3.97, 4.76, 45.53], [3.97, 1.87, 44.45], [2.59, 3.31, 43.0], [5.34, 3.31, 43.0], [3.97, 4.76, 41.55], [3.97, 1.87, 40.46], [3.97, 4.76, 38.37], [3.96, 1.86, 37.3], [2.58, 3.32, 35.88], [5.33, 3.33, 35.88], [3.97, 4.79, 34.46], [3.91, 1.9, 33.4]], "largest_force_eV_per_A": 0.053}, "notes_on_the_results": {"warnings": ["Alone, the slab of Si₃Ge has states deep in its gap, as a face that isn't fully reconstructed does. Its bare levels, the dipole and the work may therefore be far from a real surface's, and so may the line-up where the crystals hardly bond.", "The joined cell has rearranged, moving an atom of Si in Si₃Ge by 1.3 Å, and another search could end elsewhere."]}, "run_times": ["structure search with the learned potential PET-MAD and D3 (224 atoms): 471 s on 16 vCPUs (AMD EPYC).", "r²SCAN+rVV10 potentials and edges of a bulk crystal in our DFT code, 2 runs (4 to 6 atoms): 4 to 6 s each on 16 vCPUs (AMD EPYC).", "HSE06 band edges of a bulk crystal in our DFT code, 2 runs (4 to 6 atoms): 7 to 14 s each on 16 vCPUs (AMD EPYC, Intel Xeon).", "r²SCAN+rVV10 relaxation of a slab in our DFT code, 3 runs (108 to 224 atoms): 99 to 980 s each on 16 vCPUs (AMD EPYC, Intel Xeon).", "r²SCAN+rVV10 single point of a slab in our DFT code, 3 runs (108 to 224 atoms): 49 to 199 s each on 16 vCPUs (AMD EPYC)."]}